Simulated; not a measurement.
{"material": "Cmcm FeAl₆(111) on P-3m1 La₂O₂S(0001)", "family": "metals on semiconductors and insulators", "design": {"substrate": "La2O2S", "film": "FeAl6", "fit": 1}, "method": "One abrupt interface between two stoichiometric slabs in vacuum, at 0 K, with the film strained to the substrate. Indices are on the axes of each space group's standard setting. Each crystal was relaxed beforehand in r²SCAN+rVV10 in VASP. The learned potential PET-MAD ranked its faces and endings, and with D3 chose the arrangement, and but for magnetic metals and some other magnets set the film's thinning and inner displacements and each slab's far face, which DFT holds as they are. r²SCAN+rVV10 in our DFT code (PAW, 480 eV, dipole correction) relaxed up to 6 Å on each side of the interface, and the same atoms of each slab alone, for up to three pairs of endings. The values are those of the pair with the highest work of separation less the cost of its two cuts, which is the potential's less what the bare slabs gain in DFT. Band edges are those of the unstrained bulk crystals in HSE06, plus any spin–orbit shift from r²SCAN in VASP, lined up by the atoms' potentials in each slab's middle, and followed to the interface along any field there.", "check_against_measurements": {"summary": "The barriers were compared with published measurements on 249 pairs, whatever face was measured and with a pair's two barriers related by its measured gap, and were 0.45 eV off for electrons and 0.53 for holes (root mean square), with the largest misses on wide gaps. Their differences between two substrates under one metal beat predicting none, though for electrons only narrowly without the gaps of over 5 eV, but those between two metals on one substrate didn't: they were 0.44 eV off against 0.38, though 70% of those measured at 0.2 eV or more had the right sign. The works were compared with those of 62 pairs, mostly from liquid drops on ceramics or glass and then raised by 28% (the median by which the solid metals' calculated surface energies exceed their liquids' measured surface tensions), and were 0.76 J/m² too high on average, most of all on nitrides, SiC and diamond, and their differences were worse than predicting none (1.04 against 0.54 J/m²). The dipole is unchecked. Where two metals' barriers were calculated to differ by 0.65 eV or more, the measured difference was typically a third of that, so a ranking of metals is the calculation's, and may not hold in real contacts. The 25 electron barriers that were calculated at 0.6 eV or less, with 1.5 eV or more for holes, were 0.5 eV too low on average. About a fifth of the library was added after this comparison: most of its magnets, ordered alloys and semimetals, every crystal of over 24 atoms, and those with Pr, Nd or a noble gas. Eleven electron barriers with those metals, seven of them Cr's, were then 0.77 eV off, or 0.43 without Cr on BN, which was 2.2 eV too low. Three more were stopped unfinished.", "properties": {"electron barrier": {"bar": "missed, with an error in a change of substrate of 0.63 eV, against a bar of 0.40 and 1.31 for predicting no change", "least_change_taken_as_resolved": "0.65 eV"}, "hole barrier": {"bar": "missed, with an error in a change of substrate of 0.80 eV, against a bar of 0.40 and 1.71 for predicting no change", "least_change_taken_as_resolved": "0.8 eV"}}, "failed": {"a barrier's change between two metals on one substrate": "an error of 0.44 eV, against a bar of 0.40 and 0.38 for predicting no change", "work of separation": "an error in a change of 1.04 J/m², against a bar of 0.45 and 0.54 for predicting no change"}}, "known_limit": "Against measurements of liquid metals on crystals with a gap, this method's works of separation did worse than predicting no change. They are those of ideal, clean faces, and can be many times the measured ones, above all on diamond, SiC and nitrides.", "warnings": ["Nothing tests how far the two crystals would react in time, or whether this interface could be grown. Other faces, endings or oxygen contents can give very different values."], "substrate": {"formula": "La2O2S", "space_group": "P-3m1", "lattice_lengths_A": [4.042, 4.042, 6.931], "face": "(0001)", "cells_in_the_ending": 1, "outer_planes_before_relaxing": "O, La at 0.6 Å, S at 2.6 Å", "on_the_relaxed_bare_face": "each element's outermost atom lies at a depth of 0.0 Å for O, 0.6 Å for La and 2.5 Å for S", "hse06_gap_eV": 4.08, "r2scan_rvv10_gap_without_spin_orbit_coupling_eV": 3.34, "spin_orbit_coupling_included": true, "bare_ionisation_energy_eV": 5.58, "bare_electron_affinity_eV": 1.49}, "film": {"formula": "FeAl6", "space_group": "Cmcm", "lattice_lengths_A": [7.368, 6.39, 8.665], "face": "(111)", "cells_in_the_ending": 1, "outer_planes_before_relaxing": "Al₂, FeAl₂ at 0.5 Å, Al at 0.8 Å, Al at 1.3 Å", "on_the_relaxed_bare_face": "each element's outermost atom lies at a depth of 0.0 Å for Al and 0.8 Å for Fe", "note": "The lattice lengths are the unstrained crystal's, and the bare levels the strained film's.", "bare_work_function_eV": 4.33}, "fit": "3 cells of FeAl₆(111) on 10 of La₂O₂S(0001), with [01-1] along [5-4-10], in 141.5 Å² and 276 atoms; the film is strained by +0.6% and −3.0% in the plane and +1.3% along its normal", "values": {"electron_barrier_eV": 0.9, "hole_barrier_eV": 3.18, "work_of_separation_J_per_m2": 1.23, "shortest_distance_across_A": 1.81, "interface_dipole_eV": 1.94}, "standard_errors": {}, "definitions": {"electron_barrier_eV": "The substrate's conduction edge less the Fermi level.", "hole_barrier_eV": "The Fermi level less the substrate's valence edge.", "work_of_separation_J_per_m2": "The energy to part the interface into two relaxed slabs, with the film still strained.", "shortest_distance_across_A": "The shortest distance between an atom of the substrate and one of the film.", "interface_dipole_eV": "How far joining raises the film's levels against the substrate's, from where a common vacuum level puts them."}, "search": ["the learned potential PET-MAD, with D3's dispersion, relaxed 32 placings, and has a work of separation of 1.54 J/m² for this one", "La₂O₂S ends, before relaxing and in one cell of its face, in O, La at 0.6 Å, S at 2.6 Å", "FeAl₆ ends, before relaxing and in one cell of its face, in Al₂, FeAl₂ at 0.5 Å, Al at 0.8 Å, Al at 1.3 Å"], "other_endings": [], "bonding": "shortest distance across 1.81 Å (Al–O, the film's atom first); contacts within 1.17 times their covalent radii and 0.7 Å of both atoms' shortest: Al–O 5.7 per nm² at 1.81–1.89 Å, Al–La 8.5 per nm² at 3.16–3.83 Å, Fe–La 1.4 per nm² at 3.38–3.68 Å", "structure": {"cell_A": [[-2.021, 10.502, 0.0], [-12.127, -7.002, 0.0], [0.0, 0.0, 46.08]], "symbols": "O La S La O O La S La O O La S La O O La S La O O La S La O O La S La O O La S La O O La S La O O La S La O O La S La O O La S La O O La S La O O La S La O O La S La O O La S La O O La S La O O La S La O O La S La O O La S La O O La S La O O La S La O O La S La O O La S La O O La S La O O La S La O O La S La O O La S La O O La S La O O La S La O O La S La O Al Al Al Al Fe Al Al Al Al Fe Al Al Al Al Al Al Al Al Fe Al Al Al Al Fe Al Al Al Al Al Al Al Al Fe Al Al Al Al Fe Al Al Al Al Al Al Al Al Fe Al Al Al Al Fe Al Al Al Al Al Al Al Al Fe Al Al Al Al Fe Al Al Al Al Al Al Al Al Fe Al Al Al Al Fe Al Al Al Al Al Al Al Al Fe Al Al Al Al Fe Al Al Al Al Al Al Al Al Fe Al Al Al Al Fe Al Al Al Al Al Al Al Al Fe Al Al Al Al Fe Al Al Al Al", "substrate_atoms": 150, "positions_from_the_learned_potential_A": [[-10.11, -1.17, 6.82], [-8.09, -2.34, 7.39], [-10.11, -3.5, 9.36], [-10.11, -1.17, 11.32], [-8.08, -2.33, 11.95], [-10.11, -1.17, 13.73], [-8.08, -2.33, 14.36], [-10.11, -3.5, 16.3], [-10.11, -1.17, 18.24], [-8.08, -2.33, 18.88], [-10.11, -1.17, 20.66], [-8.09, -2.34, 21.27], [-10.18, -3.57, 23.21], [-9.99, -1.31, 25.22], [-8.06, -2.43, 25.46], [-12.13, 2.33, 6.82], [-10.11, 1.16, 7.39], [-12.13, 0.0, 9.36], [-12.13, 2.33, 11.32], [-10.11, 1.17, 11.95], [-12.13, 2.33, 13.73], [-10.11, 1.17, 14.36], [-12.13, 0.0, 16.3], [-12.13, 2.33, 18.24], [-10.11, 1.17, 18.88], [-12.13, 2.33, 20.66], [-10.1, 1.16, 21.26], [-12.07, -0.03, 23.39], [-11.96, 2.22, 25.31], [-9.71, 0.94, 26.08], [-6.07, -1.17, 6.82], [-4.05, -2.34, 7.39], [-6.07, -3.5, 9.36], [-6.07, -1.17, 11.32], [-4.04, -2.33, 11.95], [-6.06, -1.17, 13.73], [-4.04, -2.33, 14.36], [-8.08, 7.0, 16.3], [-6.06, -1.17, 18.24], [-4.04, -2.33, 18.88], [-6.06, -1.17, 20.66], [-4.04, -2.33, 21.27], [-8.08, 6.96, 23.14], [-6.09, -1.25, 24.98], [-4.07, -2.28, 25.43], [-8.09, 2.33, 6.82], [-6.07, 1.16, 7.39], [-8.09, 0.0, 9.36], [-8.09, 2.33, 11.32], [-6.06, 1.17, 11.95], [-8.08, 2.33, 13.73], [-6.06, 1.17, 14.36], [-8.08, 0.0, 16.3], [-8.08, 2.33, 18.24], [-6.06, 1.17, 18.88], [-8.08, 2.33, 20.66], [-6.07, 1.17, 21.26], [-8.14, 0.06, 23.2], [-8.1, 2.45, 25.12], [-6.18, 1.13, 25.55], [-10.11, 5.83, 6.82], [-8.09, 4.66, 7.39], [-10.11, 3.5, 9.36], [-8.09, -4.67, 11.32], [-8.08, 4.67, 11.95], [-10.11, 5.83, 13.73], [-8.08, 4.67, 14.36], [-10.11, 3.5, 16.3], [-10.11, 5.83, 18.24], [-8.08, 4.67, 18.88], [-10.11, 5.83, 20.66], [-8.1, 4.68, 21.25], [-10.13, 3.45, 23.29], [-8.18, -4.66, 25.08], [-8.0, 5.06, 25.73], [-4.05, 2.33, 6.82], [-2.03, 1.16, 7.39], [-4.05, 0.0, 9.36], [-4.05, 2.33, 11.32], [-2.02, 1.17, 11.95], [-4.04, 2.33, 13.73], [-2.02, 1.17, 14.36], [-4.04, 0.0, 16.3], [-4.04, 2.33, 18.24], [-2.02, 1.17, 18.88], [-4.04, 2.33, 20.66], [-2.02, 1.17, 21.27], [-4.03, 0.05, 23.19], [-4.23, 2.45, 24.98], [-2.43, 1.32, 25.86], [-6.07, 5.83, 6.82], [-4.05, 4.66, 7.39], [-6.07, 3.5, 9.36], [-6.07, 5.83, 11.32], [-4.04, 4.67, 11.95], [-6.06, 5.83, 13.73], [-4.04, 4.67, 14.36], [-6.06, 3.5, 16.3], [-6.06, 5.83, 18.24], [-4.04, 4.67, 18.88], [-6.06, 5.83, 20.66], [-4.04, 4.69, 21.27], [-6.13, 3.62, 23.21], [-5.91, 6.0, 25.17], [-3.79, 4.73, 25.78], [-12.13, -4.67, 6.82], [-10.11, -5.84, 7.39], [-0.0, 0.0, 9.36], [-12.13, -4.67, 11.32], [-10.11, -5.83, 11.95], [-12.13, -4.67, 13.73], [-10.11, -5.83, 14.36], [0.0, 0.0, 16.3], [-12.13, -4.67, 18.24], [-10.11, -5.83, 18.88], [-12.13, -4.67, 20.66], [-12.14, 4.66, 21.27], [-2.04, 10.4, 23.31], [-12.3, -4.88, 25.16], [-12.23, 4.52, 25.78], [-2.03, 5.83, 6.82], [-12.13, -2.34, 7.39], [-2.03, 3.5, 9.36], [-2.03, 5.83, 11.32], [-12.13, -2.33, 11.95], [-2.02, 5.83, 13.73], [-12.13, -2.33, 14.36], [-2.02, 3.5, 16.3], [-2.02, 5.83, 18.24], [-12.13, -2.33, 18.88], [-2.02, 5.83, 20.66], [-12.13, -2.34, 21.28], [-2.0, 3.55, 23.28], [-1.79, 5.86, 25.38], [-11.88, -2.72, 25.91], [-4.05, 9.33, 6.82], [-2.03, 8.17, 7.39], [-4.05, 7.0, 9.36], [-2.03, -1.17, 11.32], [-2.02, 8.17, 11.95], [-4.04, 9.34, 13.73], [-2.02, 8.17, 14.36], [-4.04, 7.0, 16.3], [-4.04, 9.34, 18.24], [-2.02, 8.17, 18.88], [-4.04, 9.34, 20.66], [-2.02, 8.17, 21.28], [-3.88, 7.02, 23.33], [-2.14, -1.14, 25.29], [-1.96, 8.29, 26.04], [-5.49, 4.01, 39.16], [-9.47, 2.41, 39.26], [-8.89, -0.36, 38.85], [-6.97, -2.53, 38.93], [-8.01, 4.21, 38.54], [-9.6, -2.99, 38.81], [-7.15, 2.05, 38.18], [-6.33, -0.28, 37.69], [-11.36, -3.39, 36.9], [-10.29, -1.2, 36.84], [-6.6, 4.24, 36.69], [-9.28, 3.26, 36.63], [-8.61, 0.56, 36.32], [-8.06, -2.23, 36.37], [-6.69, 2.0, 34.98], [-10.84, 0.4, 34.99], [-10.1, -2.33, 34.63], [-8.07, -4.52, 34.56], [-9.21, 2.18, 34.38], [-7.99, 4.32, 34.32], [-8.37, 0.05, 33.72], [-7.55, -2.31, 33.29], [-5.23, 2.76, 32.76], [-11.44, -3.24, 32.59], [-7.85, 2.27, 32.47], [-10.54, 1.23, 32.39], [-9.77, -1.49, 31.89], [-9.23, -4.21, 32.08], [-7.85, 0.04, 30.52], [-7.39, -2.78, 30.67], [-8.62, 5.07, 30.32], [-6.46, 2.66, 30.42], [-10.37, 0.22, 30.1], [-9.29, 2.39, 30.2], [-9.6, -1.75, 28.98], [-8.44, -4.1, 28.55], [-6.09, 0.99, 27.36], [-5.08, 2.82, 28.49], [-9.17, 0.79, 27.85], [-7.01, -1.43, 28.24], [-11.4, -3.24, 27.64], [-7.61, 2.98, 28.22], [-0.77, 2.85, 39.16], [-4.75, 1.24, 39.26], [-4.17, -1.52, 38.85], [-4.27, 6.8, 38.93], [-3.29, 3.05, 38.54], [-6.9, 6.35, 38.81], [-2.43, 0.89, 38.18], [-3.64, 9.05, 37.69], [-8.66, 5.95, 36.9], [-5.57, -2.37, 36.84], [-1.88, 3.07, 36.69], [-4.56, 2.09, 36.63], [-3.9, -0.6, 36.32], [-5.36, 7.1, 36.37], [-1.98, 0.83, 34.98], [-6.12, -0.76, 34.99], [-7.4, 7.0, 34.63], [-5.37, 4.82, 34.56], [-4.49, 1.01, 34.38], [-3.27, 3.16, 34.32], [-3.65, -1.11, 33.72], [-4.86, 7.03, 33.29], [-0.5, 1.58, 32.71], [-8.74, 6.06, 32.63], [-3.15, 1.1, 32.42], [-5.83, 0.07, 32.37], [-5.1, -2.74, 31.99], [-6.53, 5.03, 32.02], [-3.2, -1.29, 30.71], [-4.63, 6.5, 30.72], [-3.9, 3.72, 30.44], [-1.84, 1.53, 30.34], [-5.63, -1.14, 30.28], [-4.52, 0.97, 29.92], [-7.11, 7.29, 29.17], [-5.97, 4.98, 28.97], [-1.73, -0.48, 28.57], [-0.4, 1.7, 28.5], [-4.36, -0.96, 28.05], [-4.47, 7.38, 28.24], [-8.21, 5.43, 27.5], [-2.8, 1.73, 27.64], [-10.2, 5.18, 39.16], [-0.04, 0.08, 39.26], [-13.6, 0.81, 38.85], [-11.68, -1.36, 38.93], [-10.7, -5.12, 38.54], [-2.19, 5.18, 38.81], [-11.86, 3.22, 38.18], [-11.05, 0.88, 37.69], [-3.95, 4.78, 36.9], [-2.88, 6.97, 36.84], [-9.3, -5.1, 36.69], [-11.97, -6.08, 36.63], [-13.33, 1.73, 36.32], [-12.78, -1.07, 36.37], [-11.41, 3.17, 34.98], [-3.42, 8.57, 34.99], [-2.69, 5.84, 34.63], [-12.78, -3.35, 34.56], [-13.92, 3.35, 34.38], [-10.68, -5.01, 34.32], [-13.09, 1.22, 33.72], [-12.27, -1.14, 33.29], [-9.92, 3.92, 32.64], [-4.0, 4.89, 32.64], [-12.52, 3.42, 32.39], [-3.08, 9.42, 32.33], [-2.39, 6.63, 31.98], [-1.79, 3.9, 32.02], [-12.65, 1.05, 30.72], [-12.02, -1.64, 30.64], [-11.36, -4.35, 30.4], [-11.3, 4.36, 30.25], [-2.96, 8.25, 30.11], [-13.78, 3.39, 29.97], [-2.23, 6.17, 29.18], [-1.52, 3.74, 28.98], [-11.4, 2.19, 28.64], [-9.89, 4.05, 28.45], [-1.72, 8.4, 27.85], [-11.81, -0.47, 28.24], [-3.8, 4.57, 27.59], [-10.3, -5.89, 27.61]], "relaxed_positions_A": [[-10.11, -1.17, 6.82], [-8.09, -2.34, 7.39], [-10.11, -3.5, 9.36], [-10.11, -1.17, 11.32], [-8.08, -2.33, 11.95], [-10.11, -1.17, 13.73], [-8.08, -2.33, 14.36], [-10.11, -3.5, 16.3], [-10.11, -1.17, 18.24], [-8.08, -2.33, 18.88], [-10.11, -1.17, 20.66], [-8.09, -2.34, 21.3], [-10.19, -3.58, 23.2], [-10.01, -1.3, 25.23], [-8.07, -2.43, 25.4], [-12.13, 2.33, 6.82], [-10.11, 1.16, 7.39], [-12.13, 0.0, 9.36], [-12.13, 2.33, 11.32], [-10.11, 1.17, 11.95], [-12.13, 2.33, 13.73], [-10.11, 1.17, 14.36], [-12.13, 0.0, 16.3], [-12.13, 2.33, 18.24], [-10.11, 1.17, 18.88], [-12.13, 2.33, 20.66], [-10.1, 1.16, 21.29], [-12.07, -0.02, 23.37], [-11.97, 2.23, 25.34], [-9.66, 0.91, 26.11], [-6.07, -1.17, 6.82], [-4.05, -2.34, 7.39], [-6.07, -3.5, 9.36], [-6.07, -1.17, 11.32], [-4.04, -2.33, 11.95], [-6.06, -1.17, 13.73], [-4.04, -2.33, 14.36], [-8.08, 7.0, 16.3], [-6.06, -1.17, 18.24], [-4.04, -2.33, 18.88], [-6.06, -1.17, 20.66], [-4.04, -2.34, 21.3], [-8.08, 6.95, 23.13], [-6.1, -1.25, 25.0], [-4.06, -2.28, 25.37], [-8.09, 2.33, 6.82], [-6.07, 1.16, 7.39], [-8.09, 0.0, 9.36], [-8.09, 2.33, 11.32], [-6.06, 1.17, 11.95], [-8.08, 2.33, 13.73], [-6.06, 1.17, 14.36], [-8.08, 0.0, 16.3], [-8.08, 2.33, 18.24], [-6.06, 1.17, 18.88], [-8.08, 2.33, 20.66], [-6.07, 1.17, 21.28], [-8.13, 0.06, 23.19], [-8.1, 2.44, 25.16], [-6.17, 1.13, 25.56], [-10.11, 5.83, 6.82], [-8.09, 4.66, 7.39], [-10.11, 3.5, 9.36], [-8.09, -4.67, 11.32], [-8.08, 4.67, 11.95], [-10.11, 5.83, 13.73], [-8.08, 4.67, 14.36], [-10.11, 3.5, 16.3], [-10.11, 5.83, 18.24], [-8.08, 4.67, 18.88], [-10.11, 5.83, 20.66], [-8.1, 4.68, 21.27], [-10.13, 3.46, 23.29], [-8.18, -4.65, 25.1], [-7.99, 5.09, 25.76], [-4.05, 2.33, 6.82], [-2.03, 1.16, 7.39], [-4.05, 0.0, 9.36], [-4.05, 2.33, 11.32], [-2.02, 1.17, 11.95], [-4.04, 2.33, 13.73], [-2.02, 1.17, 14.36], [-4.04, 0.0, 16.3], [-4.04, 2.33, 18.24], [-2.02, 1.17, 18.88], [-4.04, 2.33, 20.66], [-2.02, 1.16, 21.29], [-4.03, 0.05, 23.18], [-4.21, 2.44, 24.98], [-2.42, 1.34, 25.88], [-6.07, 5.83, 6.82], [-4.05, 4.66, 7.39], [-6.07, 3.5, 9.36], [-6.07, 5.83, 11.32], [-4.04, 4.67, 11.95], [-6.06, 5.83, 13.73], [-4.04, 4.67, 14.36], [-6.06, 3.5, 16.3], [-6.06, 5.83, 18.24], [-4.04, 4.67, 18.88], [-6.06, 5.83, 20.66], [-4.03, 4.69, 21.29], [-6.13, 3.62, 23.21], [-5.91, 6.0, 25.21], [-3.76, 4.69, 25.79], [-12.13, -4.67, 6.82], [-10.11, -5.84, 7.39], [-0.0, 0.0, 9.36], [-12.13, -4.67, 11.32], [-10.11, -5.83, 11.95], [-12.13, -4.67, 13.73], [-10.11, -5.83, 14.36], [0.0, 0.0, 16.3], [-12.13, -4.67, 18.24], [-10.11, -5.83, 18.88], [-12.13, -4.67, 20.66], [-12.14, 4.66, 21.29], [-2.03, 10.4, 23.29], [-12.31, -4.89, 25.19], [-12.25, 4.52, 25.81], [-2.03, 5.83, 6.82], [-12.13, -2.34, 7.39], [-2.03, 3.5, 9.36], [-2.03, 5.83, 11.32], [-12.13, -2.33, 11.95], [-2.02, 5.83, 13.73], [-12.13, -2.33, 14.36], [-2.02, 3.5, 16.3], [-2.02, 5.83, 18.24], [-12.13, -2.33, 18.88], [-2.02, 5.83, 20.66], [-12.13, -2.34, 21.3], [-2.0, 3.53, 23.26], [-1.8, 5.88, 25.42], [-11.88, -2.74, 25.92], [-4.05, 9.33, 6.82], [-2.03, 8.17, 7.39], [-4.05, 7.0, 9.36], [-2.03, -1.17, 11.32], [-2.02, 8.17, 11.95], [-4.04, 9.34, 13.73], [-2.02, 8.17, 14.36], [-4.04, 7.0, 16.3], [-4.04, 9.34, 18.24], [-2.02, 8.17, 18.88], [-4.04, 9.34, 20.66], [-2.02, 8.16, 21.31], [-3.88, 7.01, 23.32], [-2.13, -1.14, 25.31], [-1.95, 8.31, 26.07], [-5.47, 4.0, 39.21], [-9.45, 2.4, 39.32], [-8.87, -0.37, 38.91], [-6.95, -2.54, 38.99], [-7.99, 4.2, 38.59], [-9.58, -3.0, 38.87], [-7.13, 2.04, 38.24], [-6.31, -0.29, 37.74], [-11.34, -3.4, 36.96], [-10.27, -1.21, 36.9], [-6.58, 4.23, 36.75], [-9.26, 3.25, 36.68], [-8.59, 0.55, 36.37], [-8.04, -2.24, 36.43], [-6.68, 1.99, 35.04], [-10.82, 0.39, 35.05], [-10.08, -2.34, 34.69], [-8.05, -4.53, 34.62], [-9.19, 2.17, 34.44], [-7.97, 4.31, 34.38], [-8.35, 0.04, 33.77], [-7.53, -2.32, 33.35], [-5.21, 2.76, 32.79], [-11.41, -3.24, 32.65], [-7.82, 2.24, 32.52], [-10.5, 1.24, 32.43], [-9.76, -1.5, 31.94], [-9.21, -4.2, 32.14], [-7.85, 0.02, 30.6], [-7.37, -2.77, 30.74], [-8.61, 5.09, 30.39], [-6.49, 2.77, 30.47], [-10.37, 0.22, 30.14], [-9.28, 2.39, 30.24], [-9.61, -1.77, 29.01], [-8.44, -4.09, 28.63], [-6.1, 1.03, 27.39], [-5.08, 2.84, 28.53], [-9.1, 0.74, 27.88], [-7.02, -1.37, 28.31], [-11.4, -3.24, 27.67], [-7.63, 2.98, 28.24], [-0.75, 2.84, 39.21], [-4.74, 1.23, 39.32], [-4.15, -1.53, 38.91], [-4.25, 6.79, 38.99], [-3.27, 3.04, 38.59], [-6.88, 6.34, 38.87], [-2.41, 0.88, 38.24], [-3.62, 9.04, 37.74], [-8.64, 5.94, 36.96], [-5.55, -2.38, 36.9], [-1.87, 3.06, 36.75], [-4.54, 2.08, 36.68], [-3.88, -0.61, 36.37], [-5.35, 7.09, 36.43], [-1.96, 0.82, 35.04], [-6.1, -0.77, 35.05], [-7.38, 6.99, 34.69], [-5.35, 4.81, 34.62], [-4.47, 1.0, 34.44], [-3.25, 3.14, 34.38], [-3.64, -1.12, 33.77], [-4.84, 7.02, 33.35], [-0.48, 1.58, 32.74], [-8.71, 6.05, 32.7], [-3.13, 1.06, 32.47], [-5.81, 0.08, 32.43], [-5.08, -2.75, 32.02], [-6.51, 5.07, 32.08], [-3.21, -1.28, 30.76], [-4.63, 6.51, 30.76], [-3.89, 3.74, 30.48], [-1.84, 1.59, 30.39], [-5.64, -1.12, 30.34], [-4.57, 1.01, 30.01], [-7.16, 7.32, 29.13], [-5.98, 5.02, 29.02], [-1.72, -0.45, 28.63], [-0.41, 1.7, 28.54], [-4.34, -0.9, 28.15], [-4.48, 7.38, 28.25], [-8.23, 5.43, 27.52], [-2.83, 1.72, 27.69], [-10.18, 5.17, 39.21], [-0.02, 0.07, 39.32], [-13.58, 0.8, 38.91], [-11.67, -1.37, 38.99], [-10.69, -5.13, 38.59], [-2.17, 5.17, 38.87], [-11.84, 3.21, 38.24], [-11.03, 0.87, 37.74], [-3.93, 4.77, 36.96], [-2.86, 6.96, 36.9], [-9.28, -5.11, 36.75], [-11.95, -6.09, 36.68], [-13.31, 1.72, 36.37], [-12.76, -1.08, 36.43], [-11.39, 3.16, 35.04], [-3.41, 8.56, 35.05], [-2.67, 5.83, 34.69], [-12.76, -3.36, 34.62], [-13.91, 3.34, 34.44], [-10.66, -5.02, 34.38], [-13.07, 1.21, 33.77], [-12.25, -1.15, 33.35], [-9.9, 3.91, 32.69], [-3.97, 4.89, 32.68], [-12.51, 3.4, 32.46], [-3.07, 9.43, 32.39], [-2.38, 6.64, 32.02], [-1.76, 3.91, 32.07], [-12.64, 1.06, 30.74], [-12.01, -1.64, 30.65], [-11.33, -4.34, 30.43], [-11.29, 4.34, 30.33], [-2.98, 8.27, 30.17], [-13.78, 3.41, 30.02], [-2.22, 6.18, 29.22], [-1.51, 3.76, 29.0], [-11.38, 2.2, 28.66], [-9.88, 4.07, 28.51], [-1.7, 8.42, 27.89], [-11.81, -0.46, 28.21], [-3.8, 4.59, 27.61], [-10.28, -5.89, 27.66]], "largest_force_eV_per_A": 0.025}, "run_times": ["structure search with the learned potential PET-MAD and D3 (276 atoms): 618 s on 16 vCPUs (AMD EPYC).", "r²SCAN+rVV10 potentials and edges of a bulk crystal in our DFT code (5 atoms): 5 s on 16 vCPUs (AMD EPYC).", "HSE06 band edges of a bulk crystal in our DFT code (5 atoms): 8 s on 16 vCPUs (AMD EPYC).", "r²SCAN+rVV10 relaxation of a slab in our DFT code, 3 runs (126 to 276 atoms): 215 to 1,839 s each on 16 vCPUs (Intel Xeon).", "r²SCAN+rVV10 single point of a slab in our DFT code, 2 runs (150 to 276 atoms): 416 to 764 s each on 60 vCPUs (Intel Xeon).", "r²SCAN+rVV10 single point of a slab in our DFT code (126 atoms): 133 s on 16 vCPUs (Intel Xeon)."]}